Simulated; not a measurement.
{"material": "R3m GeTe(11-20) on Ia-3 Gd₂O₃(110)", "family": "junctions of semiconductors and insulators", "design": {"substrate": "Gd2O3", "film": "GeTe", "fit": 1}, "method": "One abrupt interface between two stoichiometric slabs in vacuum, at 0 K, with the film strained to the substrate. Indices are on the axes of each space group's standard setting. Each crystal was relaxed beforehand in r²SCAN+rVV10 in VASP. The learned potential PET-MAD ranked its faces and endings, and with D3 chose the arrangement, and but for magnetic metals and some other magnets set the film's thinning and inner displacements and each slab's far face, which DFT holds as they are. r²SCAN+rVV10 in our DFT code (PAW, 480 eV, dipole correction) relaxed up to 6 Å on each side of the interface, and the same atoms of each slab alone, for up to three pairs of endings. The values are those of the pair with the highest work of separation less the cost of its two cuts, which is the potential's less what the bare slabs gain in DFT. Band edges are those of the unstrained bulk crystals in HSE06, plus any spin–orbit shift, lined up by the atoms' potentials in each slab's middle, and followed to the interface along any field there. The spin–orbit shifts of GeTe are HSE06's own, on that build. They're how far the whole zone's edges move, against the mean potential, when the coupling is turned on. The spin–orbit shifts of Gd₂O₃ are from r²SCAN in VASP.", "check_against_measurements": {"summary": "The valence offsets were compared with published measurements on 103 pairs, whatever face was measured, and the conduction offsets on 40, many of them derived from measured gaps. They were 0.91 and 0.93 eV off (root mean square). Half of the valence offsets were within 0.38 eV, but 19 missed by over 1 eV, and the worst by 3.9 eV. Sorted afterwards, those with a face that is said to be made neutral by a partly filled plane, or with a warning of a field, did no better than predicting no change, and those with a gap of over 6 eV were about 1.2 eV off. The work and the dipole are unchecked. About a fifth of the library was added after this comparison: most of its magnets, ordered alloys and semimetals, every crystal of over 24 atoms, and those with Pr, Nd or a noble gas.", "properties": {"valence offset": {"bar": "missed, with a mean error in a change of 0.92 eV, against a bar of 0.35 and 1.76 for predicting no change", "least_change_taken_as_resolved": "0.95 eV"}, "conduction offset": {"bar": "missed, with a mean error in a change of 0.70 eV, against a bar of 0.35 and 1.42 for predicting no change", "least_change_taken_as_resolved": "0.95 eV"}}}, "known_limit": "Where our DFT code holds a lanthanide's 4f shell in the core, it uses pslibrary's PAW files with an added f projector. That projector was set by agreement with VASP, so a repeat in VASP isn't wholly independent. Our DFT code often warns that a k-mesh, which is shifted off Γ, lacks the crystal's symmetry. For 107 bulk crystals with that warning, the HSE06 gaps were within 0.1 eV of VASP's. Its effect on the slabs is untested.", "warnings": ["The 4f electrons of Gd are held in the core, as for a trivalent atom, by pslibrary's PAW files with an added f projector that was set by agreement with VASP.", "Only those faces of Gd₂O₃ that have small cells were tried, so it may have one of lower energy.", "Nothing tests how far the two crystals would react in time, or whether this interface could be grown. Other faces, endings or oxygen contents can give very different values."], "caution": "Some of these results are doubtful; see the notes after them.", "substrate": {"formula": "Gd2O3", "space_group": "Ia-3", "lattice_lengths_A": null, "face": "(110)", "cells_in_the_ending": 1, "outer_planes_before_relaxing": "GdO₃, Gd₃O₂ at 0.4 Å, O at 0.6 Å, Gd₃O₃ at 2.1 Å", "on_the_relaxed_bare_face": "each element's outermost atom lies at a depth of 0.0 Å for O and 0.2 Å for Gd", "hse06_gap_eV": 5.39, "r2scan_rvv10_gap_without_spin_orbit_coupling_eV": 4.34, "spin_orbit_coupling_included": true, "bare_ionisation_energy_eV": 5.89, "bare_electron_affinity_eV": 0.5}, "film": {"formula": "GeTe", "space_group": "R3m", "lattice_lengths_A": [4.177, 4.177, 10.751], "face": "(11-20)", "cells_in_the_ending": 1, "outer_planes_before_relaxing": "GeTe, GeTe at 2.1 Å", "on_the_relaxed_bare_face": "each element's outermost atom lies at a depth of 0.0 Å for Te and 0.2 Å for Ge", "note": "The lattice lengths are the unstrained crystal's, and the bare levels the strained film's.", "hse06_gap_eV": 0.6, "r2scan_rvv10_gap_without_spin_orbit_coupling_eV": 0.55, "spin_orbit_coupling_included": true, "bare_ionisation_energy_eV": 4.68, "bare_electron_affinity_eV": 4.08}, "fit": null, "values": {"valence_offset_eV": 3.29, "conduction_offset_eV": -1.5, "work_of_separation_J_per_m2": 0.8, "shortest_distance_across_A": 1.85, "interface_dipole_eV": 2.07, "alignment": "straddling (type I), with the lower conduction edge in GeTe and the higher valence edge in GeTe"}, "standard_errors": {"work_of_separation_J_per_m2": 0.01, "valence_offset_eV": 0.23, "conduction_offset_eV": 0.23, "interface_dipole_eV": 0.12, "shortest_distance_across_A": 0.01}, "definitions": {"valence_offset_eV": "The film's valence edge less the substrate's.", "conduction_offset_eV": "The film's conduction edge less the substrate's.", "work_of_separation_J_per_m2": "The energy to part the interface into two relaxed slabs, with the film still strained.", "shortest_distance_across_A": "The shortest distance between an atom of the substrate and one of the film.", "interface_dipole_eV": "How far joining raises the film's levels against the substrate's, from where a common vacuum level puts them.", "standard_errors": "Rough allowances for tied endings, a field in a slab, charge in r²SCAN's bands or a semimetal's gap on the k-mesh. They aren't statistical, and leave out the method's own error."}, "search": ["the learned potential PET-MAD, with D3's dispersion, relaxed 64 placings of 2 pairs of endings, and has a work of separation of 0.81 J/m² for this one", "Gd₂O₃ ends, before relaxing and in one cell of its face, in GdO₃, Gd₃O₂ at 0.4 Å, O at 0.6 Å, Gd₃O₃ at 2.1 Å", "GeTe ends, before relaxing and in one cell of its face, in GeTe, GeTe at 2.1 Å", "the potential has no spin, and was given Y in place of Gd"], "other_endings": ["in the same DFT with Gd₂O₃ ending in Gd₃O₃, GdO₃ at 0.4 Å, GdO₃ at 1.9 Å, Gd₃O₂ at 2.2 Å, which ranks 0.01 J/m² behind: valence offset +2.84 eV, conduction offset −1.95 eV, dipole +1.83 eV and work of separation 0.79 J/m², with a bare ionisation energy of 5.69 eV for Gd₂O₃ and Ge–O nearest across (its joined cell's furthest atom, of Ge, moved 2.08 Å; less sure, for a rearranged joined cell)", "another pair of endings ties with the first, in this ranking or in the potential's alone, so its values could have come first"], "bonding": "shortest distance across 1.85 Å (Ge–O, the film's atom first); contacts within 1.17 times their covalent radii and 0.7 Å of both atoms' shortest: Ge–O 2.5 per nm² at 1.85–1.96 Å, Ge–Gd 1.8 per nm² at 3.02–3.66 Å, Te–Gd 4.3 per nm² at 3.04–3.58 Å", "structure": {"cell_A": [[6.187, 8.75, 0.0], [-12.375, 8.75, 0.0], [0.0, 0.0, 53.76]], "symbols": "Gd O O O Gd Gd O O O Gd O Gd O O Gd Gd O O Gd O Gd O O O Gd Gd O O O Gd O Gd O O Gd Gd O O Gd O Gd O O O Gd Gd O O O Gd O Gd O O Gd Gd O O Gd O Gd O O O Gd Gd O O O Gd O Gd O O Gd Gd O O Gd O Gd O O O Gd Gd O O O Gd O Gd O O Gd Gd O O Gd O Gd O O O Gd Gd O O O Gd O Gd O O Gd Gd O O Gd O Gd O O O Gd Gd O O O Gd O Gd O O Gd Gd O O Gd O Gd O O O Gd Gd O O O Gd O Gd O O Gd Gd O O Gd O Gd O O O Gd Gd O O O Gd O Gd O O Gd Gd O O Gd O Gd O O O Gd Gd O O O Gd O Gd O O Gd Gd O O Gd O Ge Te Ge Te Ge Te Ge Te Ge Te Ge Te Ge Te Ge Te Ge Te Ge Te Ge Te Ge Te Ge Te Ge Te Ge Te Ge Te Ge Te Ge Te Ge Te Ge Te Ge Te Ge Te Ge Te Ge Te Ge Te Ge Te Ge Te Ge Te Ge Te Ge Te Ge Te Ge Te Ge Te Ge Te Ge Te Ge Te Ge Te Ge Te Ge Te Ge Te Ge Te Ge Te Ge Te Ge Te Ge Te Ge Te Ge Te Ge Te Ge Te Ge Te Ge Te Ge Te Ge Te Ge Te Ge Te Ge Te Ge Te Ge Te Ge Te Ge Te Ge Te Ge Te Ge Te Ge Te Ge Te Ge Te", "substrate_atoms": 200, "positions_from_the_learned_potential_A": [[1.77, 5.19, 6.76], [5.5, 8.12, 6.73], [-7.15, 9.62, 6.69], [-8.4, 13.95, 6.81], [-7.93, 11.72, 6.95], [-1.78, 7.34, 6.96], [-5.81, 12.05, 7.09], [2.1, 3.13, 7.03], [-0.42, 5.6, 6.92], [-4.99, 9.95, 7.11], [-0.76, 8.65, 8.29], [4.45, 6.7, 8.31], [2.08, 6.52, 8.43], [-0.49, 2.3, 8.58], [-1.51, 4.33, 8.54], [-7.76, 8.74, 8.61], [-5.69, 15.15, 8.71], [-8.32, 10.93, 8.95], [-10.67, 10.77, 8.89], [-5.51, 8.86, 8.95], [-1.33, 7.49, 10.31], [-5.69, 12.04, 10.35], [-8.27, 14.42, 10.33], [-0.48, 5.33, 10.44], [1.74, 5.74, 10.53], [-4.46, 10.14, 10.52], [2.07, 3.52, 10.59], [0.83, 7.92, 10.67], [-11.51, 9.54, 10.69], [-7.92, 12.19, 10.75], [3.95, 8.74, 12.04], [-4.83, 13.26, 12.12], [-2.35, 6.8, 12.13], [-8.54, 10.62, 12.26], [-7.73, 15.31, 12.36], [1.55, 2.19, 12.36], [-0.74, 2.5, 12.45], [2.35, 6.32, 12.58], [1.74, 8.61, 12.59], [-7.04, 13.13, 12.68], [-4.45, 9.71, 14.01], [2.24, 3.55, 14.08], [-0.86, 5.19, 14.1], [-11.36, 9.63, 14.18], [-1.74, 7.38, 14.25], [-7.93, 11.76, 14.25], [0.49, 7.81, 14.32], [5.18, 7.49, 14.4], [-6.68, 9.86, 14.42], [1.35, 5.61, 14.49], [-6.93, 13.05, 15.83], [1.35, 2.32, 15.91], [-4.1, 10.89, 15.92], [2.6, 6.7, 16.05], [-7.73, 8.75, 16.14], [-1.55, 4.38, 16.14], [-8.79, 10.8, 16.24], [-2.08, 6.61, 16.37], [-7.54, 15.18, 16.38], [0.74, 4.45, 16.46], [-7.54, 11.89, 17.8], [0.49, 7.64, 17.87], [-11.36, 10.02, 17.89], [-6.68, 9.69, 17.97], [-4.45, 10.12, 18.04], [1.74, 5.74, 18.04], [5.18, 7.87, 18.11], [-5.33, 12.31, 18.19], [-8.43, 13.95, 18.21], [-1.74, 7.79, 18.28], [0.86, 4.38, 19.57], [-7.92, 8.88, 19.64], [-8.55, 11.15, 19.66], [-5.42, 14.97, 19.8], [1.54, 2.21, 19.86], [4.63, 6.56, 19.87], [2.37, 6.9, 19.98], [-3.83, 10.71, 20.15], [-1.34, 4.24, 20.11], [-10.15, 8.76, 20.28], [1.77, 5.35, 21.53], [5.37, 7.89, 21.58], [-7.02, 9.56, 21.59], [-8.26, 13.99, 21.66], [-7.93, 11.76, 21.78], [-1.75, 7.36, 21.83], [-5.68, 12.19, 21.91], [2.11, 3.13, 21.86], [-0.46, 5.45, 21.93], [-4.81, 10.02, 22.03], [-0.66, 8.85, 23.03], [4.37, 6.77, 23.34], [2.12, 6.61, 23.28], [-0.39, 2.43, 23.35], [-4.56, 13.06, 23.58], [-7.78, 8.72, 23.46], [-5.67, 15.14, 23.7], [-8.45, 10.8, 23.67], [-10.64, 10.74, 23.65], [-5.58, 8.95, 24.01], [-1.32, 13.94, 6.76], [-3.78, 8.12, 6.73], [2.13, 9.62, 6.69], [-5.31, 5.2, 6.81], [1.35, 11.72, 6.95], [-4.88, 16.09, 6.96], [-2.71, 3.3, 7.09], [-1.0, 11.88, 7.03], [-3.51, 14.35, 6.92], [4.29, 9.95, 7.11], [-10.04, 8.65, 8.29], [-4.83, 6.7, 8.31], [-7.2, 6.52, 8.43], [-3.58, 11.05, 8.58], [-4.6, 13.08, 8.54], [1.52, 8.74, 8.61], [-2.59, 6.4, 8.71], [0.96, 10.93, 8.95], [-1.39, 10.77, 8.89], [3.77, 8.86, 8.95], [-4.43, 16.24, 10.31], [-2.6, 3.29, 10.35], [-5.17, 5.67, 10.33], [-3.57, 14.08, 10.44], [-7.54, 5.74, 10.53], [-1.36, 1.39, 10.52], [-1.02, 12.27, 10.59], [-8.45, 7.92, 10.67], [-2.23, 9.54, 10.69], [-4.82, 3.44, 10.75], [-5.33, 8.74, 12.04], [-1.74, 4.51, 12.12], [-5.45, 15.55, 12.13], [0.74, 10.62, 12.26], [-4.64, 6.56, 12.36], [-1.55, 10.94, 12.36], [-3.83, 11.25, 12.45], [-6.93, 6.32, 12.58], [-7.54, 8.61, 12.59], [-3.95, 4.38, 12.68], [-1.35, 0.96, 14.01], [-0.86, 12.3, 14.08], [-3.95, 13.94, 14.1], [-2.08, 9.63, 14.18], [-4.83, 16.13, 14.25], [1.35, 11.76, 14.25], [-8.79, 7.81, 14.32], [-4.1, 7.49, 14.4], [2.6, 9.86, 14.42], [-7.93, 5.61, 14.49], [-3.83, 4.3, 15.83], [-1.74, 11.07, 15.91], [-1.01, 2.14, 15.92], [-6.68, 6.7, 16.05], [1.55, 8.75, 16.14], [-4.64, 13.13, 16.14], [0.49, 10.8, 16.24], [-5.18, 15.36, 16.37], [-4.45, 6.43, 16.38], [-2.35, 13.2, 16.46], [-4.45, 3.14, 17.8], [-8.79, 7.64, 17.87], [-2.08, 10.02, 17.89], [2.6, 9.69, 17.97], [-1.35, 1.37, 18.04], [-7.54, 5.74, 18.04], [-4.1, 7.87, 18.11], [-2.24, 3.56, 18.19], [-5.33, 5.2, 18.21], [-11.02, 7.79, 18.28], [-2.23, 13.1, 19.59], [1.32, 8.88, 19.67], [0.72, 11.18, 19.67], [-2.37, 6.24, 19.84], [-1.53, 10.91, 19.88], [-4.64, 6.56, 19.87], [-6.92, 6.88, 19.96], [-0.72, 1.97, 20.11], [-4.41, 12.96, 20.11], [-0.89, 8.75, 20.16], [-7.51, 5.34, 21.53], [-4.01, 7.96, 21.66], [2.14, 9.64, 21.65], [-5.17, 5.23, 21.64], [1.36, 11.78, 21.74], [-4.86, 16.05, 21.69], [-2.6, 3.43, 21.87], [-0.93, 11.86, 21.93], [-3.59, 14.17, 21.96], [-1.72, 1.24, 22.04], [-10.15, 8.51, 23.49], [-4.83, 6.72, 23.3], [-7.08, 6.7, 23.15], [-3.5, 11.14, 23.45], [-1.49, 4.39, 23.5], [1.58, 8.68, 23.58], [-2.72, 6.15, 23.48], [0.97, 11.13, 24.09], [-1.36, 10.72, 23.72], [3.78, 8.75, 23.68], [-5.79, 9.6, 46.84], [-6.94, 12.87, 47.07], [-4.92, 13.37, 45.22], [-3.8, 10.66, 45.05], [-5.99, 9.52, 42.76], [-6.97, 12.84, 42.85], [-5.1, 13.23, 40.79], [-3.87, 10.63, 40.8], [-6.14, 9.59, 38.72], [-6.96, 12.81, 38.73], [-5.1, 13.23, 36.65], [-3.87, 10.63, 36.66], [-6.14, 9.59, 34.58], [-6.96, 12.81, 34.58], [-5.1, 13.23, 32.51], [-3.87, 10.63, 32.51], [-6.16, 9.56, 30.33], [-6.86, 12.82, 30.4], [-4.82, 13.47, 27.93], [-3.7, 10.71, 28.35], [-5.38, 9.42, 25.8], [-6.85, 12.78, 26.14], [0.4, 5.22, 46.84], [-0.75, 8.5, 47.07], [1.27, 9.0, 45.22], [2.39, 6.29, 45.05], [0.19, 5.15, 42.76], [-0.78, 8.47, 42.85], [1.08, 8.86, 40.79], [2.32, 6.25, 40.8], [0.05, 5.21, 38.72], [-0.78, 8.44, 38.73], [1.08, 8.86, 36.65], [2.32, 6.25, 36.66], [0.05, 5.21, 34.58], [-0.78, 8.44, 34.58], [1.08, 8.86, 32.51], [2.32, 6.25, 32.51], [0.16, 5.21, 30.47], [-0.83, 8.46, 30.52], [1.29, 8.93, 28.25], [2.33, 6.22, 28.16], [0.32, 5.15, 26.45], [-0.68, 8.46, 26.37], [-9.91, 8.14, 46.84], [1.31, 2.67, 47.07], [-9.04, 11.91, 45.22], [-7.92, 9.2, 45.05], [-10.12, 8.07, 42.76], [1.28, 2.63, 42.85], [-9.23, 11.78, 40.79], [-7.99, 9.17, 40.8], [-10.26, 8.13, 38.72], [1.29, 2.6, 38.73], [-9.23, 11.78, 36.65], [-7.99, 9.17, 36.66], [-10.26, 8.13, 34.58], [1.29, 2.6, 34.58], [-9.23, 11.78, 32.51], [-7.99, 9.17, 32.51], [-9.91, 8.12, 30.37], [1.32, 2.62, 30.44], [-9.03, 11.75, 28.36], [-7.97, 9.14, 28.25], [-4.87, 16.31, 24.94], [1.24, 2.6, 26.58], [-3.73, 3.76, 46.84], [-4.88, 7.04, 47.07], [-2.85, 7.54, 45.22], [-1.74, 4.83, 45.05], [-3.93, 3.69, 42.76], [-4.9, 7.01, 42.85], [-3.04, 7.4, 40.79], [-1.81, 4.79, 40.8], [-4.07, 3.76, 38.72], [-4.9, 6.98, 38.73], [-3.04, 7.4, 36.65], [-1.81, 4.79, 36.66], [-4.07, 3.76, 34.58], [-4.9, 6.98, 34.58], [-3.04, 7.4, 32.51], [-1.81, 4.79, 32.51], [-3.91, 3.74, 30.59], [-4.94, 6.99, 30.37], [-2.78, 7.44, 28.33], [-1.67, 4.8, 28.3], [-4.27, 3.23, 25.45], [-4.76, 6.87, 26.44], [4.52, 6.68, 46.84], [3.37, 9.96, 47.07], [-0.79, 1.7, 45.22], [-5.86, 16.5, 45.05], [4.32, 6.61, 42.76], [3.35, 9.93, 42.85], [-0.98, 1.57, 40.79], [-5.93, 16.46, 40.8], [4.18, 6.67, 38.72], [3.35, 9.9, 38.73], [-0.98, 1.57, 36.65], [-5.93, 16.46, 36.66], [4.18, 6.67, 34.58], [3.35, 9.9, 34.58], [-0.98, 1.57, 32.51], [-5.93, 16.46, 32.51], [4.54, 6.63, 30.5], [3.28, 9.91, 30.54], [-1.03, 1.61, 28.37], [-6.11, 16.42, 28.35], [4.53, 6.6, 26.5], [3.27, 9.8, 26.42], [-1.66, 11.06, 46.84], [-2.81, 14.33, 47.07], [-6.98, 6.08, 45.22], [0.33, 12.12, 45.05], [-1.87, 10.98, 42.76], [-2.84, 14.3, 42.85], [-7.17, 5.94, 40.79], [0.26, 12.08, 40.8], [-2.01, 11.05, 38.72], [-2.84, 14.27, 38.73], [-7.17, 5.94, 36.65], [0.26, 12.08, 36.66], [-2.01, 11.05, 34.58], [-2.84, 14.27, 34.58], [-7.17, 5.94, 32.51], [0.26, 12.08, 32.51], [-1.94, 11.03, 30.51], [-2.81, 14.29, 30.42], [-7.0, 6.05, 28.12], [0.35, 12.14, 28.04], [-1.68, 11.03, 26.66], [-2.86, 14.41, 25.93]], "relaxed_positions_A": [[1.77, 5.19, 6.76], [5.5, 8.12, 6.73], [-7.15, 9.62, 6.69], [-8.4, 13.95, 6.81], [-7.93, 11.72, 6.95], [-1.78, 7.34, 6.96], [-5.81, 12.05, 7.09], [2.1, 3.13, 7.03], [-0.42, 5.6, 6.92], [-4.99, 9.95, 7.11], [-0.76, 8.65, 8.29], [4.45, 6.7, 8.31], [2.08, 6.52, 8.43], [-0.49, 2.3, 8.58], [-1.51, 4.33, 8.54], [-7.76, 8.74, 8.61], [-5.69, 15.15, 8.71], [-8.32, 10.93, 8.95], [-10.67, 10.77, 8.89], [-5.51, 8.86, 8.95], [-1.33, 7.49, 10.31], [-5.69, 12.04, 10.35], [-8.27, 14.42, 10.33], [-0.48, 5.33, 10.44], [1.74, 5.74, 10.53], [-4.46, 10.14, 10.52], [2.07, 3.52, 10.59], [0.83, 7.92, 10.67], [-11.51, 9.54, 10.69], [-7.92, 12.19, 10.75], [3.95, 8.74, 12.04], [-4.83, 13.26, 12.12], [-2.35, 6.8, 12.13], [-8.54, 10.62, 12.26], [-7.73, 15.31, 12.36], [1.55, 2.19, 12.36], [-0.74, 2.5, 12.45], [2.35, 6.32, 12.58], [1.74, 8.61, 12.59], [-7.04, 13.13, 12.68], [-4.45, 9.71, 14.01], [2.24, 3.55, 14.08], [-0.86, 5.19, 14.1], [-11.36, 9.63, 14.18], [-1.74, 7.38, 14.25], [-7.93, 11.76, 14.25], [0.49, 7.81, 14.32], [5.18, 7.49, 14.4], [-6.68, 9.86, 14.42], [1.35, 5.61, 14.49], [-6.93, 13.05, 15.83], [1.35, 2.32, 15.91], [-4.1, 10.89, 15.92], [2.6, 6.7, 16.05], [-7.73, 8.75, 16.14], [-1.55, 4.38, 16.14], [-8.79, 10.8, 16.24], [-2.08, 6.61, 16.37], [-7.54, 15.18, 16.38], [0.74, 4.45, 16.46], [-7.54, 11.89, 17.8], [0.49, 7.64, 17.87], [-11.36, 10.02, 17.89], [-6.68, 9.69, 17.97], [-4.45, 10.12, 18.04], [1.74, 5.74, 18.04], [5.18, 7.87, 18.11], [-5.33, 12.31, 18.19], [-8.43, 13.95, 18.21], [-1.74, 7.79, 18.28], [0.84, 4.37, 19.61], [-7.92, 8.88, 19.69], [-8.53, 11.16, 19.71], [-5.42, 14.98, 19.84], [1.54, 2.2, 19.91], [4.63, 6.56, 19.92], [2.37, 6.89, 20.02], [-3.85, 10.69, 20.18], [-1.36, 4.22, 20.18], [-10.13, 8.75, 20.31], [1.76, 5.35, 21.6], [5.37, 7.86, 21.68], [-7.04, 9.53, 21.7], [-8.26, 13.99, 21.73], [-7.93, 11.75, 21.85], [-1.74, 7.35, 21.9], [-5.67, 12.19, 21.99], [2.11, 3.11, 21.94], [-0.47, 5.43, 22.02], [-4.81, 10.0, 22.12], [-0.64, 8.88, 23.07], [4.39, 6.71, 23.47], [2.11, 6.57, 23.41], [-0.38, 2.41, 23.41], [-4.57, 13.07, 23.71], [-7.77, 8.72, 23.64], [-5.65, 15.16, 23.83], [-8.41, 10.86, 23.79], [-10.62, 10.77, 23.81], [-5.54, 8.94, 24.14], [-1.32, 13.94, 6.76], [-3.78, 8.12, 6.73], [2.13, 9.62, 6.69], [-5.31, 5.2, 6.81], [1.35, 11.72, 6.95], [-4.88, 16.09, 6.96], [-2.71, 3.3, 7.09], [-1.0, 11.88, 7.03], [-3.51, 14.35, 6.92], [4.29, 9.95, 7.11], [-10.04, 8.65, 8.29], [-4.83, 6.7, 8.31], [-7.2, 6.52, 8.43], [-3.58, 11.05, 8.58], [-4.6, 13.08, 8.54], [1.52, 8.74, 8.61], [-2.59, 6.4, 8.71], [0.96, 10.93, 8.95], [-1.39, 10.77, 8.89], [3.77, 8.86, 8.95], [-4.43, 16.24, 10.31], [-2.6, 3.29, 10.35], [-5.17, 5.67, 10.33], [-3.57, 14.08, 10.44], [-7.54, 5.74, 10.53], [-1.36, 1.39, 10.52], [-1.02, 12.27, 10.59], [-8.45, 7.92, 10.67], [-2.23, 9.54, 10.69], [-4.82, 3.44, 10.75], [-5.33, 8.74, 12.04], [-1.74, 4.51, 12.12], [-5.45, 15.55, 12.13], [0.74, 10.62, 12.26], [-4.64, 6.56, 12.36], [-1.55, 10.94, 12.36], [-3.83, 11.25, 12.45], [-6.93, 6.32, 12.58], [-7.54, 8.61, 12.59], [-3.95, 4.38, 12.68], [-1.35, 0.96, 14.01], [-0.86, 12.3, 14.08], [-3.95, 13.94, 14.1], [-2.08, 9.63, 14.18], [-4.83, 16.13, 14.25], [1.35, 11.76, 14.25], [-8.79, 7.81, 14.32], [-4.1, 7.49, 14.4], [2.6, 9.86, 14.42], [-7.93, 5.61, 14.49], [-3.83, 4.3, 15.83], [-1.74, 11.07, 15.91], [-1.01, 2.14, 15.92], [-6.68, 6.7, 16.05], [1.55, 8.75, 16.14], [-4.64, 13.13, 16.14], [0.49, 10.8, 16.24], [-5.18, 15.36, 16.37], [-4.45, 6.43, 16.38], [-2.35, 13.2, 16.46], [-4.45, 3.14, 17.8], [-8.79, 7.64, 17.87], [-2.08, 10.02, 17.89], [2.6, 9.69, 17.97], [-1.35, 1.37, 18.04], [-7.54, 5.74, 18.04], [-4.1, 7.87, 18.11], [-2.24, 3.56, 18.19], [-5.33, 5.2, 18.21], [-11.02, 7.79, 18.28], [-2.25, 13.1, 19.61], [1.34, 8.89, 19.72], [0.75, 11.19, 19.73], [-2.36, 6.24, 19.87], [-1.54, 10.91, 19.94], [-4.63, 6.56, 19.93], [-6.93, 6.87, 20.0], [-0.74, 1.94, 20.14], [-4.43, 12.95, 20.17], [-0.87, 8.74, 20.19], [-7.51, 5.34, 21.6], [-4.0, 7.94, 21.73], [2.15, 9.6, 21.75], [-5.17, 5.23, 21.72], [1.35, 11.76, 21.85], [-4.84, 16.07, 21.78], [-2.6, 3.42, 21.97], [-0.96, 11.85, 22.01], [-3.6, 14.16, 22.04], [-1.72, 1.21, 22.13], [-10.14, 8.53, 23.6], [-4.82, 6.71, 23.44], [-7.09, 6.69, 23.25], [-3.51, 11.12, 23.56], [-1.49, 4.37, 23.64], [1.58, 8.66, 23.75], [-2.69, 6.18, 23.59], [0.97, 11.15, 24.19], [-1.35, 10.72, 23.85], [3.79, 8.72, 23.81], [-5.79, 9.71, 46.9], [-6.94, 12.98, 47.13], [-4.92, 13.48, 45.28], [-3.8, 10.77, 45.11], [-6.0, 9.63, 42.82], [-6.97, 12.95, 42.91], [-5.11, 13.34, 40.85], [-3.87, 10.73, 40.86], [-6.14, 9.7, 38.78], [-6.97, 12.92, 38.79], [-5.11, 13.34, 36.71], [-3.87, 10.73, 36.72], [-6.14, 9.7, 34.64], [-6.97, 12.92, 34.64], [-5.11, 13.34, 32.57], [-3.87, 10.73, 32.57], [-6.14, 9.63, 30.39], [-6.89, 12.93, 30.48], [-4.85, 13.53, 28.11], [-3.76, 10.81, 28.51], [-5.32, 9.46, 25.91], [-6.92, 12.94, 26.3], [0.39, 5.33, 46.9], [-0.76, 8.61, 47.13], [1.27, 9.1, 45.28], [2.38, 6.4, 45.11], [0.19, 5.26, 42.82], [-0.78, 8.58, 42.91], [1.08, 8.97, 40.85], [2.31, 6.36, 40.86], [0.05, 5.32, 38.78], [-0.78, 8.55, 38.79], [1.08, 8.97, 36.71], [2.31, 6.36, 36.72], [0.05, 5.32, 34.64], [-0.78, 8.55, 34.64], [1.08, 8.97, 32.57], [2.31, 6.36, 32.57], [0.18, 5.27, 30.59], [-0.8, 8.59, 30.57], [1.27, 9.08, 28.36], [2.37, 6.37, 28.4], [0.4, 5.34, 26.62], [-0.72, 8.59, 26.49], [-9.92, 8.25, 46.9], [1.31, 2.77, 47.13], [-9.05, 12.02, 45.28], [-7.93, 9.31, 45.11], [-10.12, 8.17, 42.82], [1.28, 2.74, 42.91], [-9.23, 11.88, 40.85], [-8.0, 9.28, 40.86], [-10.27, 8.24, 38.78], [1.28, 2.71, 38.79], [-9.23, 11.88, 36.71], [-8.0, 9.28, 36.72], [-10.27, 8.24, 34.64], [1.28, 2.71, 34.64], [-9.23, 11.88, 32.57], [-8.0, 9.28, 32.57], [-10.07, 8.2, 30.56], [1.32, 2.71, 30.52], [-8.94, 11.82, 28.43], [-7.88, 9.23, 28.22], [-4.88, 16.35, 25.05], [1.27, 2.8, 26.71], [-3.73, 3.87, 46.9], [-4.88, 7.15, 47.13], [-2.86, 7.65, 45.28], [-1.74, 4.94, 45.11], [-3.94, 3.8, 42.82], [-4.91, 7.12, 42.91], [-3.05, 7.51, 40.85], [-1.81, 4.9, 40.86], [-4.08, 3.86, 38.78], [-4.91, 7.09, 38.79], [-3.05, 7.51, 36.71], [-1.81, 4.9, 36.72], [-4.08, 3.86, 34.64], [-4.91, 7.09, 34.64], [-3.05, 7.51, 32.57], [-1.81, 4.9, 32.57], [-3.96, 3.84, 30.64], [-4.94, 7.08, 30.49], [-2.81, 7.5, 28.48], [-1.64, 4.91, 28.41], [-4.31, 3.3, 25.53], [-4.77, 6.92, 26.61], [4.52, 6.79, 46.9], [3.37, 10.07, 47.13], [-0.8, 1.81, 45.28], [-5.87, 16.6, 45.11], [4.31, 6.72, 42.82], [3.34, 10.03, 42.91], [-0.98, 1.68, 40.85], [-5.94, 16.57, 40.86], [4.17, 6.78, 38.78], [3.34, 10.0, 38.79], [-0.98, 1.68, 36.71], [-5.94, 16.57, 36.72], [4.17, 6.78, 34.64], [3.34, 10.0, 34.64], [-0.98, 1.68, 32.57], [-5.94, 16.57, 32.57], [4.46, 6.72, 30.59], [3.26, 10.03, 30.6], [-1.03, 1.71, 28.49], [-6.09, 16.55, 28.47], [4.52, 6.76, 26.68], [3.28, 9.95, 26.5], [-1.67, 11.16, 46.9], [-2.82, 14.44, 47.13], [-6.98, 6.19, 45.28], [0.32, 12.23, 45.11], [-1.87, 11.09, 42.82], [-2.85, 14.41, 42.91], [-7.17, 6.05, 40.85], [0.25, 12.19, 40.86], [-2.02, 11.16, 38.78], [-2.84, 14.38, 38.79], [-7.17, 6.05, 36.71], [0.25, 12.19, 36.72], [-2.02, 11.16, 34.64], [-2.84, 14.38, 34.64], [-7.17, 6.05, 32.57], [0.25, 12.19, 32.57], [-1.92, 11.13, 30.61], [-2.85, 14.42, 30.48], [-7.09, 6.17, 28.24], [0.32, 12.25, 28.16], [-1.73, 11.13, 26.82], [-2.87, 14.49, 26.07]], "largest_force_eV_per_A": 0.08}, "notes_on_the_results": {"warnings": ["The joined cell has rearranged, moving an atom of Ge in GeTe by 1.7 Å, and another search could end elsewhere.", "Relaxation hadn't settled in the joined cell (0.08 eV/Å).", "The comparison with measurements had no search of the whole zone, and took every spin–orbit shift from r²SCAN, so it doesn't test how the edges of GeTe are found here."], "why_null": "Values of lattice_lengths_A and fit that aren't known to be sound are left out."}, "run_times": ["structure search with the learned potential PET-MAD and D3 (332 atoms): 1,480 s on 16 vCPUs (AMD EPYC).", "r²SCAN+rVV10 potentials and edges of a bulk crystal in our DFT code (40 atoms): 15 s on 16 vCPUs (AMD EPYC).", "HSE06 band edges of a bulk crystal in our DFT code (40 atoms): 206 s on 60 vCPUs (AMD EPYC).", "r²SCAN+rVV10 potentials and edges of a bulk crystal in our DFT code (2 atoms): 11 s on 16 vCPUs (AMD EPYC).", "HSE06 band edges of a bulk crystal in our DFT code (2 atoms): 11 s on 16 vCPUs (AMD EPYC).", "r²SCAN+rVV10 relaxation of a slab in our DFT code, 6 runs (332 atoms): 4,921 to 7,149 s each on 60 vCPUs (AMD EPYC, Intel Xeon).", "r²SCAN+rVV10 single point of a slab in our DFT code, 2 runs (332 atoms): 2,024 to 2,099 s each on 60 vCPUs (Intel Xeon).", "r²SCAN+rVV10 relaxation of a slab in our DFT code, 2 runs (200 atoms): 1,839 to 1,850 s each on 16 vCPUs (AMD EPYC).", "r²SCAN+rVV10 single point of a slab in our DFT code, 2 runs (200 atoms): 445 to 662 s each on 16 vCPUs (AMD EPYC).", "r²SCAN+rVV10 relaxation of a slab in our DFT code (132 atoms): 210 s on 16 vCPUs (AMD EPYC).", "r²SCAN+rVV10 single point of a slab in our DFT code (132 atoms): 156 s on 16 vCPUs (Intel Xeon).", "HSE06 band edges of Gd₂O₃, at listed points and over the zone, in our DFT code (40 atoms): 57 s on 16 vCPUs (Intel Xeon).", "HSE06 band edges of GeTe, at listed points and over the zone, in our DFT code (2 atoms): 11 s on 16 vCPUs (AMD EPYC).", "HSE06 band edges of GeTe over the zone, without and with spin–orbit coupling, each started from r²SCAN, in our DFT code (2 atoms): 110 s on 16 vCPUs (Intel Xeon)."]}